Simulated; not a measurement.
{"series": "The Σ13 (431)[-111] symmetric tilt boundary in fluorite crystals", "what_changes": "the crystal", "about": "These values are gathered from the members' own records, and the series may have further members that aren't given here. A pair of members is compared in the methods that have both. The methods disagree on it if two put it in opposite orders, each by more than any stated margin, and it's otherwise too close to tell if one is within that margin. Signs are counted likewise. A percentage is null where the mean size is within the margin. Agreement between methods doesn't show that they're right.", "quantities": [{"quantity": "the boundary's energy, in J/m²", "methods_and_checks": ["DFT at 0 K in the DFT code, on the lowest form that a search with potentials found, but for any that was set aside. r²SCAN relaxed it, and PBEsol and RPBE are single points, scaled to their own bulk volumes. The boundary has the crystal's own composition. The parted faces keep the boundary's repeat, with no larger reconstruction, and may keep part of the boundary. A larger repeat or a further search may find a weaker cut. Our energies of conducting compounds' boundaries have no lab check, as we found no usable measurement."], "members": [{"member": "CoSi2", "note": "So one of another composition may be lower.", "r²SCAN": 1.261, "PBEsol": 1.188, "RPBE": 1.034}, {"member": "NiSi2", "r²SCAN": 0.985, "PBEsol": 1.004, "RPBE": 0.85}], "agreement": {"margin": 0.02, "all methods": {"on_each_member's_sign": {"agree": 2, "disagree": 0}, "on_each_pair's_order": {"agree": 1, "disagree": 0}}, "PBEsol against r²SCAN": {"on_each_member's_sign": {"agree": 2, "disagree": 0}, "on_each_pair's_order": {"agree": 1, "disagree": 0}, "mean_difference": -0.027, "mean_absolute_difference_as_percent_of_the_mean_size": 4.1, "mean_absolute_difference_in_changes_between_members_as_percent_of_their_mean_size": 33.3}, "RPBE against r²SCAN": {"on_each_member's_sign": {"agree": 2, "disagree": 0}, "on_each_pair's_order": {"agree": 1, "disagree": 0}, "mean_difference": -0.181, "mean_absolute_difference_as_percent_of_the_mean_size": 16.1, "mean_absolute_difference_in_changes_between_members_as_percent_of_their_mean_size": 33.3}}}, {"quantity": "the work of separation, in J/m²", "methods_and_checks": ["DFT at 0 K in the DFT code, on the lowest form that a search with potentials found, but for any that was set aside. r²SCAN relaxed it, and PBEsol and RPBE are single points, scaled to their own bulk volumes. The boundary has the crystal's own composition. The parted faces keep the boundary's repeat, with no larger reconstruction, and may keep part of the boundary. A larger repeat or a further search may find a weaker cut. Our energies of conducting compounds' boundaries have no lab check, as we found no usable measurement."], "members": [{"member": "CoSi2", "note": "So one of another composition may be lower.", "r²SCAN": 2.92, "PBEsol": 3.12, "RPBE": 2.28}, {"member": "NiSi2", "r²SCAN": 1.72, "PBEsol": 1.94, "RPBE": 1.29}], "agreement": {"margin": 0.04, "all methods": {"on_each_member's_sign": {"agree": 2, "disagree": 0}, "on_each_pair's_order": {"agree": 1, "disagree": 0}}, "PBEsol against r²SCAN": {"on_each_member's_sign": {"agree": 2, "disagree": 0}, "on_each_pair's_order": {"agree": 1, "disagree": 0}, "mean_difference": 0.21, "mean_absolute_difference_as_percent_of_the_mean_size": 9.1, "mean_absolute_difference_in_changes_between_members_as_percent_of_their_mean_size": 1.7}, "RPBE against r²SCAN": {"on_each_member's_sign": {"agree": 2, "disagree": 0}, "on_each_pair's_order": {"agree": 1, "disagree": 0}, "mean_difference": -0.535, "mean_absolute_difference_as_percent_of_the_mean_size": 23.1, "mean_absolute_difference_in_changes_between_members_as_percent_of_their_mean_size": 17.5}}}, {"quantity": "the excess volume, in Å³/Å²", "methods_and_checks": ["DFT at 0 K in the DFT code, on the lowest form that a search with potentials found, but for any that was set aside. r²SCAN relaxed it, and PBEsol and RPBE are single points, scaled to their own bulk volumes. The boundary has the crystal's own composition. The parted faces keep the boundary's repeat, with no larger reconstruction, and may keep part of the boundary. A larger repeat or a further search may find a weaker cut. Our energies of conducting compounds' boundaries have no lab check, as we found no usable measurement."], "members": [{"member": "CoSi2", "note": "So one of another composition may be lower.", "r²SCAN": 0.18}, {"member": "NiSi2", "r²SCAN": 0.37}]}]}